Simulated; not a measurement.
{"formula": "Nb12O29(SeO4)", "space_group": "C2", "property": "orbital make-up of the electronic states", "method": {"name": "r²SCAN, with Löwdin's projections of the states", "program": "our DFT code", "known_error": "In our tests on 61 crystals, our DFT code and VASP agreed within 0.05 eV on a centre and 1 point on a share nine times in ten, but another choice of orbitals often changes a share by 10 to 60% of itself, and typically moves a centre by 0.1 eV, or by 0.3 for an early metal's d and 0.7 for a metal's p."}, "notes": ["Our DFT code projects the states on free atoms' orbitals, made orthogonal by Löwdin's method, and our own script averages over energy, so counts and shares are approximate.", "A shell's centre is the mean energy of the middle 80% of its filled states, over all its element's atoms, and its marks are the means around their 10% and 90% points. Its count includes its share of the bonds, so a formally empty shell has one too.", "What a shell has below the lowest energy that is counted, as in the 2s bands of N, O and F, is left out, so its count can be short.", "Energies are from the valence-band top, and states are counted down to −12 eV. A shell may have gaps between its marks, so its centre is a mean and needn't be a level. Weight in a distant band can pull a mark far out, and the centre too.", "The shares of the highest filled and the lowest empty state are means over any states that are degenerate with them. Those within 0.3 eV can differ, since a flatter band nearby can outweigh that state.", "The rest of the states lies in shells that aren't named, such as most elements' outer s, or in no orbital, as between the atoms. Most metals' empty p shells aren't projected on, so their neighbours' counts and shares take in part of that weight.", "These states are calculated without spin–orbit coupling, which would split Se 4p.", "The remaining notes are on the crystal's structure and ground state.", "The gap in r²SCAN is typically 20 to 30% too narrow, by our tests."], "structure": {"cell": {"a": 22.306, "b": 3.826, "c": 17.747, "beta": 123.4}, "sites": [["Nb", "4c", 0.0385, 0, 0.289], ["Nb", "4c", 0.082, 0.9647, 0.6203], ["Nb", "4c", 0.129, 0.5028, 0.2267], ["Nb", "4c", 0.1298, 0.0098, 0.9548], ["Nb", "4c", 0.2039, 0.001, 0.5309], ["Nb", "4c", 0.2495, 0.5114, 0.1351], ["Se", "2a", 0, 0.2572, 0], ["O", "2b", 0, -0.0067, 0.5], ["O", "4c", 0.0237, 0.998, 0.6745], ["O", "4c", 0.0277, 0.4908, 0.0913], ["O", "4c", 0.0477, 0.0054, 0.8447], ["O", "4c", 0.0503, 0.4999, 0.2698], ["O", "4c", 0.0687, 0.0219, 0.0183], ["O", "4c", 0.0902, 0.4922, 0.6315], ["O", "4c", 0.1043, 0.9972, 0.2274], ["O", "4c", 0.1242, 0.9989, 0.4049], ["O", "4c", 0.147, 0.5159, 0.9912], ["O", "4c", 0.1483, -0.0006, 0.5761], ["O", "4c", 0.1747, 0.0022, 0.7511], ["O", "4c", 0.1786, 0.51, 0.173], ["O", "4c", 0.1951, 0.0185, 0.9201], ["O", "4c", 0.2049, 0.4948, 0.3453], ["O", "4c", 0.2223, 0.499, 0.521], ["O", "4c", 0.2245, 0.0132, 0.1023]], "relaxed_in": "r²SCAN", "starting_structure": "a guess, made by putting other elements into another crystal's structure, and relaxing or resizing it with learned potentials"}, "values": {"filled_shells": {"Nb 4d": {"electrons_per_atom": 2.5, "centre_eV": -3.63, "lower_mark_eV": -5.2, "upper_mark_eV": -1.8}, "Se 4p": {"electrons_per_atom": 1.4, "centre_eV": -5.81, "lower_mark_eV": -6.3, "upper_mark_eV": -2.9}, "O 2p": {"electrons_per_atom": 4.8, "centre_eV": -2.34, "lower_mark_eV": -4.8, "upper_mark_eV": -0.6}}, "shares_within_0.3_eV_of_the_valence_band_top_percent": {"O 2p": 98, "Nb 4d": 1, "the rest": 1}, "shares_within_0.3_eV_of_the_conduction_band_bottom_percent": {"Nb 4d": 95, "O 2p": 4, "the rest": 1}, "shares_of_the_highest_filled_state_percent": {"O 2p": 99, "the rest": 1}, "shares_of_the_lowest_empty_state_percent": {"Nb 4d": 97, "O 2p": 3}}, "ground_state": {"method": "r²SCAN", "program": "our DFT code", "energy_above_hull_meV_per_atom": 0, "magnetic_order": "none"}, "run_times": {"this_property": ["Our DFT code, r²SCAN single point with density of states (46 atoms, 7×7×7 k-mesh, 15×15×15 k-mesh for the density of states): 44 min on 16 vCPUs (AMD EPYC)."]}}